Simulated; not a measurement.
{"formula": "Ca5Cu4", "space_group": "P2_1/c", "property": "plasma frequency and Fermi velocity", "method": {"name": "r²SCAN", "program": "The DFT code and BoltzTraP2 26.3.1", "known_error": "In our tests on 28 metals, its plasma frequencies missed the measured ones by 13% in the median and were mostly too high, most of all in the magnets Fe and FeSn, at 1.7 and 2.6 times the measured."}, "notes": ["BoltzTraP2 interpolated the bands from 2614 irreducible k-points. The sums over the Fermi surface are at 300 K, without spin–orbit coupling. The plasma frequency is Drude's, unscreened. All electrons are taken to have one mean free path λ, which isn't calculated. Correlations that make electrons heavier are left out."], "values": {"plasma_frequency_eV": 2.9, "rms_fermi_velocity_1e5_m_per_s": 4.09, "resistivity_times_mean_free_path_1e-16_ohm_m2": 25.3, "lowest_plasma_frequency_eV": 2.79, "highest_plasma_frequency_eV": 3.1, "resistivity_times_mean_free_path_along_best_axis_1e-16_ohm_m2": 22.6, "resistivity_times_mean_free_path_along_worst_axis_1e-16_ohm_m2": 27.8}, "structure": {"cell": {"a": 7.848, "b": 7.806, "c": 7.718, "beta": 105.41}, "sites": [["Ca", "2a", 0, 0, 0], ["Ca", "4e", 0.2644, 0.1765, 0.7446], ["Ca", "4e", 0.2975, 0.6802, 0.9055], ["Cu", "4e", 0.0029, 0.6095, 0.1097], ["Cu", "4e", 0.4155, 0.0226, 0.1058]], "relaxed_in": "r²SCAN", "starting_structure": "a guess, made by putting other elements into another crystal's structure, and relaxing or resizing it with learned potentials"}, "ground_state": {"method": "r²SCAN", "program": "dft", "energy_above_hull_meV_per_atom": 39, "magnetic_order": "none"}, "notes_on_the_results": {"notes": ["The plasma frequency is 3.10 eV at 7° from a, 2.80 along b and 2.79 at 7° from the normal to the ab plane, with a root mean square of 2.90. On their own k-mesh, these sums have 0.49 states per eV and atom at the Fermi level.", "The resistivity times λ is 22.6 × 10⁻¹⁶ Ω m² at 12° from a, 26.1 at 12° from the normal to the ab plane and 27.8 along b, with a harmonic mean of 25.3."]}, "run_times": {"this_property": ["r²SCAN single point with band energies, 13 runs (18 atoms, 5×5×5 k-mesh): from 12 s (bands at 52 k-points) to 1.8 min (bands at 653 k-points) on 16 vCPUs, summing to 11 min.", "BoltzTraP2, band interpolation and Boltzmann transport, 5 runs (18 atoms, 10 bands): from 4 s (52 irreducible k-points) to 40 s (2,614 irreducible k-points) on 4 vCPUs (AMD EPYC), summing to 60 s.", "Together these used 3.0 vCPU-hours."]}}